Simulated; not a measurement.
{"property": "local vibrational modes of a defect", "host": "monoclinic ZrO₂", "formula": "ZrO2", "defect": "Ca on a site of Zr paired with N on a site of O", "symbol": "Ca_Zr–N_O", "charge": "+1", "space_group_of_the_host": "P2_1/c", "series": ["Local modes of N on a site of O paired with another defect, in monoclinic ZrO₂", "Local modes of Ca_Zr–N_O in monoclinic ZrO₂, by charge", "Local modes of Ca_Zr–N_O(+1) across hosts"], "method": "Every value is calculated by DFT, and not measured, in the plane-wave PAW program VASP 6.6.1, and is in the meta-GGA r²SCAN unless it's under another method's name. The cell has 72 sites, on the lattice of r²SCAN in our DFT code, with one mean-value k-point, a cutoff of 500 eV and the PAW files Ca_sv_GW, N_GW_new, O_GW_new and Zr_sv_GW. Its charge has a uniform background, and its forces no correction for that. Each run began with a rough one in PBEsol, from neutral atoms, whose mismatch in charge can set off a BRMIX warning there. The form and spin that it starts from were the lowest at this charge in HSE06, in a search of many sites, shapes and spins in our DFT code, on an earlier build, in which this charge is stable for some Fermi levels. That leaves out states whose carrier spreads into the host's bands. Such a search misses a lower form in about 4% of cases. r²SCAN relaxed that start, and moved the light atom (N#1) by ±0.02 Å along three axes. The other force constants began as the perfect supercell's in r²SCAN, with guessed springs for new bonds. Those that a local mode needs were then calculated, by further moves along it, until at least 95% of it lay along calculated moves. That analysis is by our own code. To compare methods, the screened hybrid HSE06 and the GGAs PBEsol and RPBE were each set to relax the defect in that cell, and to move it there along the highest of those modes, up to three (only the highest of a degenerate set), allowing for a small change in their shape. All keep that one lattice. Each method's own would change its values. There is no dispersion term, spin–orbit coupling, temperature or zero-point expansion of the lattice.", "lab_check": "For modes of heavier atoms, r²SCAN passed a check against 45 measured lines in semiconductors, with none in an oxide. It found no mode for one. Its harmonic values of the rest were 2.0% off on average and 9% at worst, and its changes between defects in one host were 8% off, with the right sign in 269 of the 270 that were over 3%. HSE06 was about 2% off, and PBEsol and RPBE 3 to 4% too low. Over both H and heavier atoms, 45 isotope shifts were 4.6% off. Most of the measured lines were read in abstracts, reviews and tables, and no mode in a gap of the host's bands was among them.", "known_error": "In 95 defects in oxides, nitrides and other crystals with wide gaps, a cell of about twice this size changed local modes by 0.5% on average and 2.6% at most, but for one that relaxed otherwise. A 2×2×2 k-mesh changed those of about 120 defects by 0.2% on average and 3% at most. Harder PAW files at 950 eV changed 115 defects' modes by 0.5% on average and 7% at most. Moving every atom changed three defects' by at most 0.2%. A mode near a band's edge can count as local in one cell and not in another, and one can be missed if it's weakly localised, above all in a gap, or if it lies mostly on a displaced neighbour. Under 1,000 cm⁻¹ HSE06's values, which come from its forces, are now and then rough. ", "definitions": "A local mode here lies outside the perfect crystal's phonon bands (over 1% above their top, or in a gap and 2.5% clear of them), and has at least 30% of its kinetic energy on the light atoms and their neighbours. The defect's other atoms may have modes of their own, which are given apart, and only where they were calculated and lie over 2% above the bands. The point group is that of the atoms within about 3 Å of the defect, to 0.05 Å. Modes that it makes degenerate are given as one, at their mean, since the cell's shape and its k-points can split them, and can lower the point group too. Wavenumbers are harmonic unless they're called anharmonic, and are for each element's commonest isotope. Whether a mode shows in infrared absorption or Raman scattering isn't calculated. A light atom's force constants and own wavenumbers are with every other atom held, along its three principal axes, and aren't lines of a spectrum. Its quartiles are those of the wavenumbers among which its kinetic energy along that axis is shared once all atoms move. Inside the host's bands these are rough, since they rest mostly on the perfect crystal's force constants, and are no sharp lines. A small v is a vacancy.", "structure_in_r²SCAN": {"shape": "One Ca lies on a 7-fold site of Zr, with 6 O at 2.15 to 2.36 Å and 1 N at 2.45 Å. One N lies 0.92 Å from a 3-fold site of O, with 1 O at 1.25 Å, 2 Zr at 2.37 to 2.49 Å and 1 Ca at 2.45 Å. Those two atoms are 2.45 Å apart. Of the host's other atoms, these have drawn apart: Zr–O from 2.16 to 3.11 Å.", "point_group": "C1", "atoms_Å": {"N#1": "0.000 0.000 0.000", "O#2": "-0.039 -0.371 1.198", "Zr#3": "1.722 -0.972 -1.304", "Ca#4": "1.239 1.542 1.450", "Zr#5": "-1.518 1.810 -0.800"}, "largest_force_left_eV/Å": 0.007}, "electrons_in_r²SCAN": {"net_spin_μB": 2, "moments_in_the_atoms'_spheres_μB": {"N#1": 0.91, "O#2": 0.45}, "least_gap_within_one_spin_at_the_k_point_eV": 2.05, "energies_of_other_net_spins_above_it_unrelaxed_eV": {"0 μB, with every electron paired (opposed spins weren't tried, and may lie lower)": 0.77, "4 μB": 4.46}}, "top_of_the_host's_phonon_bands_in_r²SCAN": "806 cm⁻¹, from the force constants of a perfect cell of 144 sites. Those lack the long-range field of the longest longitudinal optical waves, which may lie higher, or in a gap. Without that field a gap among the optical bands can also close, and a mode in it then isn't listed.", "local_modes": [{"r²SCAN_wavenumber_cm⁻¹": 1425, "degeneracy": 1, "lies": "77% above the host's phonon bands", "motion": "It mainly stretches O#2–N#1.", "shares_of_its_kinetic_energy": {"N#1": 0.55, "O#2": 0.45}, "moves_for_a_longest_of_1": {"N#1": "0.06 0.29 -0.96", "O#2": "-0.05 -0.26 0.81"}, "changes_of_bonds_with_those_moves": {"N#1–O#2": 1.85, "N#1–Zr#3": -0.46, "N#1–Ca#4": 0.36, "N#1–Zr#5": -0.48}, "isotopes_in_r²SCAN": [{"change": "¹⁵N in place of ¹⁴N at N#1", "wavenumber_cm⁻¹": 1399, "shift_cm⁻¹": -26.1}, {"change": "¹⁸O in place of ¹⁶O at O#2", "wavenumber_cm⁻¹": 1388, "shift_cm⁻¹": -36.4}], "by_method_cm⁻¹": {"r²SCAN": 1425, "HSE06": 1538, "PBEsol": 1407, "RPBE": 1374}, "methods'_range_as_%_of_their_mean": 11.4}], "light_atoms_in_r²SCAN": [{"atom": "N#1", "neighbours_Å": {"O#2": 1.255, "Zr#3": 2.369, "Ca#4": 2.453, "Zr#5": 2.494}, "principal_axes": [{"axis": "0.07 0.27 -0.96", "force_constant_eV/Å²": 58.1, "own_wavenumber_cm⁻¹": 1062, "quartiles_cm⁻¹": [140, 1420, 1420]}, {"axis": "-0.72 0.68 0.14", "force_constant_eV/Å²": 7.27, "own_wavenumber_cm⁻¹": 376, "quartiles_cm⁻¹": [340, 380, 410]}, {"axis": "-0.69 -0.68 -0.24", "force_constant_eV/Å²": 6.05, "own_wavenumber_cm⁻¹": 343, "quartiles_cm⁻¹": [290, 330, 400]}]}], "bonds_by_method_Å": {"N#1–O#2": {"r²SCAN": 1.255, "HSE06": 1.239, "PBEsol": 1.257, "RPBE": 1.266}}, "host_crystal": {"primitive_cell_Å": ["5.1534 0.0000 -0.0098", "0.0000 5.2249 0.0000", "-0.8617 0.0000 5.2606"], "supercell_matrices": {"72 sites": [[-1, 1, 1], [-1, -1, 1], [1, 0, 2]]}}, "run_times": ["r²SCAN relaxation, force constants and local modes, in VASP, in the small cell (72 atoms): 3,121 s on 16 vCPUs (AMD EPYC).", "HSE06 relaxation and displacements, in VASP, in the small cell (72 atoms): 3,819 s on 32 vCPUs (Intel Xeon).", "PBEsol relaxation and displacements, in VASP, in the small cell (72 atoms): 1,115 s on 16 vCPUs (Intel Xeon).", "RPBE relaxation and displacements, in VASP, in the small cell (72 atoms): 976 s on 16 vCPUs (AMD EPYC).", "r²SCAN single point at another spin, in VASP, in the small cell, 2 runs (72 atoms): 101 to 162 s each on 16 vCPUs (AMD EPYC, Intel Xeon)."]}